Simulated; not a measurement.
{"formula": "FrYHgSe3", "space_group": "Cmcm", "property": "relaxed structure and formation energy", "method": {"name": "r²SCAN+rVV10", "program": "dft", "known_error": "On compounds with a large volume per atom in our tests, it missed measured formation enthalpies by 0.06 eV per atom and volumes by 1.7% on average."}, "notes": ["A learned potential took the relaxation's first steps, and DFT finished it. No distortion of lower symmetry was looked for, except any that an order of spins or orbitals brings, so the crystal may be unstable against one.", "The values with spin–orbit coupling rest on a further run, with no atom moved. All the others leave it out.", "The hull is built from a list of measured and predicted phases of these elements, in the same method. Most of those were relaxed by a learned potential and then loosely by DFT, which in a few left the potential's cell as it was.", "A label such as Se1 counts that element's sites, in the structure's order.", "Our list of phases has no other structure of this formula, so none was compared.", "Nearly all the compounds of Fr from which the hull is built are copies of like elements' compounds, so a missing competing phase is likelier than usual.", "Francium has no stable isotope, so this crystal is radioactive.", "The gap in r²SCAN+rVV10 is typically 20 to 30% too narrow, by our tests."], "values": {"formation_energy_eV_per_atom": -1.444, "energy_above_hull_meV_per_atom": 0, "band_gap_eV": 1.77, "gap_is_direct": true, "least_direct_gap_eV": 1.77, "density_g_per_cm3": 6.57, "volume_Å3_per_atom": 31.59, "magnetic_order": "none", "formation_energy_with_spin_orbit_eV_per_atom": -1.453, "band_gap_with_spin_orbit_eV": 1.68, "least_direct_gap_with_spin_orbit_eV": 1.68, "dimensions_of_bonding": 3, "is_polar": false, "nearest_neighbours_Å": {"Hg–Se": 2.6, "Y–Se": 2.9, "Fr–Se": 3.67}, "neighbours": {"Fr": "8 Se (2 at 3.67, 2 at 3.77 and 4 at 3.85 Å)", "Y": "6 Se (4 at 2.90 and 2 at 2.92 Å) [YSe₆ octahedron, angles 86 to 94°]", "Hg": "4 Se (2 at 2.60 and 2 at 2.73 Å) [HgSe₄ tetrahedron, angles 102 to 128°]", "Se1": "2 Hg at 2.73 Å, 2 Y at 2.92 Å and 2 Fr at 3.67 Å", "Se2": "1 Hg at 2.60 Å, 2 Y at 2.90 Å and 3 Fr (1 at 3.77 and 2 at 3.85 Å)"}, "shortest_distances_of_other_pairs_Å": {"Y–Hg": 3.57, "Fr–Hg": 3.97}, "lowest_mixture_of_other_formulas": [{"formula": "Fr2Hg3Se4", "space_group": "Ibam", "share_of_atoms": 0.5, "formation_energy_eV_per_atom": -0.727, "structure_is_by_analogy": true}, {"formula": "FrY3Se5", "space_group": "Pnma", "share_of_atoms": 0.5, "formation_energy_eV_per_atom": -2.137, "structure_is_by_analogy": true}], "energy_above_that_mixture_meV_per_atom": -12}, "structure": {"cell": {"a": 4.245, "b": 16.146, "c": 11.06}, "sites": [["Fr", "4c", 0, 0.2567, 0.25], ["Y", "4a", 0, 0, 0], ["Hg", "4c", 0, 0.5487, 0.25], ["Se", "4c", 0, 0.9421, 0.25], ["Se", "8f", 0, 0.3803, 0.5395]], "relaxed_in": "r²SCAN+rVV10", "before_relaxation": {"source": "a guess, made by putting other elements into another crystal's structure, with its cell estimated from like compounds, by learned potentials and a fit to DFT's volumes", "space_group": "Cmcm", "cell": {"a": 4.318, "b": 16.417, "c": 11.157}, "sites": [["Fr", "4c", 0, 0.2555, 0.25], ["Y", "4a", 0, 0, 0], ["Hg", "4c", 0, 0.5442, 0.25], ["Se", "4c", 0, 0.9395, 0.25], ["Se", "8f", 0, 0.382, 0.5417]]}}, "notes_on_the_results": {"notes": ["Through its 6 Se, Y shares edges with 2 Y and 4 Hg, and corners with 2 Y (Y–Se–Y 143°). Through its 4 Se, Hg shares edges with 4 Y, and corners with 2 Hg (Hg–Se–Hg 102°). That count leaves out Fr.", "The formation energy is relative to bcc Fr (a calculated form, as the solid has never been made), hcp Y (ferromagnetic in r²SCAN+rVV10, unlike the real metal; the moments lower that metal by about 40 meV per Y atom), solid Hg and trigonal Se.", "The relaxed crystal is itself among the listed phases, one built by analogy with a form of CsYHgSe₃.", "No moments survive from a start with parallel spins.", "The band gap is direct, at Γ."]}, "run_times": {"relaxation_and_ground_state": ["The learned potential PET-MAD, first guess at the structure, which DFT may not use (12 atoms): 15 s on 4 vCPUs (AMD EPYC).", "r²SCAN+rVV10 single point, 3 runs (12 atoms): from 31 s (20 k-points) to 93 s (24 k-points, spin-polarised) on 4 vCPUs (Intel Xeon), summing to 3.5 min.", "r²SCAN+rVV10 relaxation (12 atoms, 24 k-points, 6 steps): 2.7 min on 4 vCPUs (Intel Xeon).", "r²SCAN+rVV10 single point with band energies (12 atoms, 24 k-points, bands at 49 k-points): 18 s on 16 vCPUs (Intel Xeon).", "r²SCAN+rVV10 single point with band energies (12 atoms, 24 k-points, bands at 4 k-points): 54 s on 4 vCPUs (Intel Xeon).", "r²SCAN+rVV10+SOC single point with band energies (12 atoms, 20 k-points, bands at 8 k-points): 1.8 min on 16 vCPUs (Intel Xeon).", "Together these used 62 vCPU-minutes."]}}